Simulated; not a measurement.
{"material": "F-43m AlP(110) on P2₁2₁2₁ Rb₂S₅(001)", "family": "junctions of semiconductors and insulators", "design": {"substrate": "Rb2S5", "film": "AlP", "fit": 1}, "method": "One abrupt interface between two stoichiometric slabs in vacuum, at 0 K, with the film strained to the substrate. Indices are on the axes of each space group's standard setting. Each crystal was relaxed beforehand in r²SCAN+rVV10 in VASP. The learned potential PET-MAD ranked its faces and endings, and with D3 chose the arrangement, and but for magnetic metals and some other magnets set the film's thinning and inner displacements and each slab's far face, which DFT holds as they are. r²SCAN+rVV10 in our DFT code (PAW, 480 eV, dipole correction) relaxed up to 6 Å on each side of the interface, and the same atoms of each slab alone, for up to three pairs of endings. The values are those of the pair with the highest work of separation less the cost of its two cuts, which is the potential's less what the bare slabs gain in DFT. Band edges are those of the unstrained bulk crystals in HSE06, plus any spin–orbit shift from r²SCAN in VASP, lined up by the atoms' potentials in each slab's middle, and followed to the interface along any field there.", "check_against_measurements": {"summary": "The valence offsets were compared with published measurements on 103 pairs, whatever face was measured, and the conduction offsets on 40, many of them derived from measured gaps. They were 0.91 and 0.93 eV off (root mean square). Half of the valence offsets were within 0.38 eV, but 19 missed by over 1 eV, and the worst by 3.9 eV. Sorted afterwards, those with a face that is said to be made neutral by a partly filled plane, or with a warning of a field, did no better than predicting no change, and those with a gap of over 6 eV were about 1.2 eV off. The work and the dipole are unchecked. About a fifth of the library was added after this comparison: most of its magnets, ordered alloys and semimetals, every crystal of over 24 atoms, and those with Pr, Nd or a noble gas.", "properties": {"valence offset": {"bar": "missed, with a mean error in a change of 0.92 eV, against a bar of 0.35 and 1.76 for predicting no change", "least_change_taken_as_resolved": "0.95 eV"}, "conduction offset": {"bar": "missed, with a mean error in a change of 0.70 eV, against a bar of 0.35 and 1.42 for predicting no change", "least_change_taken_as_resolved": "0.95 eV"}}}, "known_limit": "Our DFT code often warns that a k-mesh, which is shifted off Γ, lacks the crystal's symmetry. For 107 bulk crystals with that warning, the HSE06 gaps were within 0.1 eV of VASP's. Its effect on the slabs is untested.", "warnings": ["Only those faces of Rb₂S₅ that have small cells were tried, so it may have one of lower energy.", "Nothing tests how far the two crystals would react in time, or whether this interface could be grown. Other faces, endings or oxygen contents can give very different values."], "caution": "Some of these results are doubtful; see the notes after them.", "substrate": {"formula": "Rb2S5", "space_group": "P2_12_12_1", "lattice_lengths_A": [6.56, 6.819, 17.492], "face": "(001)", "cells_in_the_ending": 1, "outer_planes_before_relaxing": "S, RbS₂ at 0.7 Å, S at 1.2 Å, RbS at 3.1 Å", "on_the_relaxed_bare_face": "each element's outermost atom lies at a depth of 0.0 Å for S and 0.5 Å for Rb", "hse06_gap_eV": 2.76, "r2scan_rvv10_gap_without_spin_orbit_coupling_eV": 1.99, "spin_orbit_coupling_included": true, "bare_ionisation_energy_eV": 5.16, "bare_electron_affinity_eV": 2.4}, "film": {"formula": "AlP", "space_group": "F-43m", "lattice_lengths_A": [5.464, 5.464, 5.464], "face": "(110)", "cells_in_the_ending": 1, "outer_planes_before_relaxing": "AlP, AlP at 1.9 Å", "on_the_relaxed_bare_face": "each element's outermost atom lies at a depth of 0.0 Å for P and 0.6 Å for Al", "note": "The lattice lengths are the unstrained crystal's, and the bare levels the strained film's.", "hse06_gap_eV": 2.27, "r2scan_rvv10_gap_without_spin_orbit_coupling_eV": 1.86, "spin_orbit_coupling_included": false, "bare_ionisation_energy_eV": 6.44, "bare_electron_affinity_eV": 4.17}, "fit": "6 cells of AlP(110) on 3 of Rb₂S₅(001), with [1-1-2] along [010], in 134.2 Å² and 246 atoms; the film is strained by +4.0% and +1.9% in the plane and −1.3% along its normal", "values": {"valence_offset_eV": 0.33, "conduction_offset_eV": -0.16, "work_of_separation_J_per_m2": 0.4, "shortest_distance_across_A": 2.38, "interface_dipole_eV": 1.61, "alignment": "straddling (type I), with the lower conduction edge in AlP and the higher valence edge in AlP"}, "standard_errors": {}, "definitions": {"valence_offset_eV": "The film's valence edge less the substrate's.", "conduction_offset_eV": "The film's conduction edge less the substrate's.", "work_of_separation_J_per_m2": "The energy to part the interface into two relaxed slabs, with the film still strained.", "shortest_distance_across_A": "The shortest distance between an atom of the substrate and one of the film.", "interface_dipole_eV": "How far joining raises the film's levels against the substrate's, from where a common vacuum level puts them."}, "search": ["the learned potential PET-MAD, with D3's dispersion, relaxed 32 placings, and has a work of separation of 0.41 J/m² for this one", "Rb₂S₅ ends, before relaxing and in one cell of its face, in S, RbS₂ at 0.7 Å, S at 1.2 Å, RbS at 3.1 Å", "AlP ends, before relaxing and in one cell of its face, in AlP, AlP at 1.9 Å"], "other_endings": [], "bonding": "shortest distance across 2.38 Å (Al–S, the film's atom first); contacts within 1.17 times their covalent radii and 0.7 Å of both atoms' shortest: Al–S 2.2 per nm² at 2.38–2.61 Å, P–Rb 3.0 per nm² at 3.29–3.79 Å, Al–Rb 0.7 per nm² at 3.74 Å", "structure": {"cell_A": [[0.0, 6.819, 0.0], [-19.681, 0.0, 0.0], [0.0, 0.0, 57.6]], "symbols": "S Rb S S S S Rb Rb S S S S Rb S S Rb S S S S Rb Rb S S S S Rb S S Rb S S S S Rb Rb S S S S Rb S S Rb S S S S Rb Rb S S S S Rb S S Rb S S S S Rb Rb S S S S Rb S S Rb S S S S Rb Rb S S S S Rb S S Rb S S S S Rb Rb S S S S Rb S S Rb S S S S Rb Rb S S S S Rb S S Rb S S S S Rb Rb S S S S Rb S Al P Al P Al P Al P Al P Al P Al P Al P Al P Al P Al P Al P Al P Al P Al P Al P Al P Al P Al P Al P Al P Al P Al P Al P Al P Al P Al P Al P Al P Al P Al P Al P Al P Al P Al P Al P Al P Al P Al P Al P Al P Al P Al P Al P Al P Al P Al P Al P Al P Al P Al P Al P Al P Al P Al P Al P Al P Al P Al P Al P", "substrate_atoms": 126, "positions_from_the_learned_potential_A": [[-6.98, 2.66, 6.77], [-10.28, 5.05, 7.33], [-10.17, 1.65, 7.35], [-8.2, 1.19, 7.57], [-6.98, 4.34, 8.04], [-12.46, 4.0, 9.75], [-12.34, 0.57, 9.91], [-9.06, 2.84, 10.43], [-9.22, 6.25, 10.63], [-10.29, 5.95, 12.35], [-11.43, 2.27, 12.81], [-6.84, 1.7, 12.9], [-7.06, 5.13, 13.03], [-10.2, 0.79, 13.6], [-9.48, 4.2, 15.51], [-12.62, 1.72, 16.08], [-12.84, 5.11, 16.21], [-8.25, 5.68, 16.3], [-9.39, 2.54, 16.75], [-10.44, 2.86, 18.48], [-10.62, 6.27, 18.67], [-7.34, 3.96, 19.18], [-7.16, 0.55, 19.38], [-12.67, 0.87, 21.1], [-11.53, 4.55, 21.55], [-9.56, 5.11, 21.65], [-9.34, 1.69, 21.78], [-12.76, 6.03, 22.35], [-6.92, 2.62, 24.25], [-10.34, 5.1, 24.83], [-10.12, 1.7, 24.95], [-8.15, 1.14, 25.05], [-7.01, 4.28, 25.5], [-12.49, 3.97, 27.21], [-12.32, 0.5, 27.31], [-9.13, 2.9, 27.79], [-9.09, 6.29, 28.14], [-10.22, 6.24, 29.86], [-11.57, 2.49, 29.84], [-6.52, 1.19, 31.55], [-7.26, 4.74, 30.65], [-10.23, 1.26, 30.82], [-0.42, 2.66, 6.77], [-3.72, 5.05, 7.33], [-3.61, 1.65, 7.35], [-1.64, 1.19, 7.57], [-0.42, 4.34, 8.04], [-5.9, 4.0, 9.75], [-5.78, 0.57, 9.91], [-2.5, 2.84, 10.43], [-2.66, 6.25, 10.63], [-3.73, 5.95, 12.35], [-4.87, 2.27, 12.81], [-0.28, 1.7, 12.9], [-0.5, 5.13, 13.03], [-3.64, 0.79, 13.6], [-2.92, 4.2, 15.51], [-6.06, 1.72, 16.08], [-6.28, 5.11, 16.21], [-1.69, 5.68, 16.3], [-2.83, 2.54, 16.75], [-3.88, 2.86, 18.48], [-4.06, 6.27, 18.67], [-0.78, 3.96, 19.18], [-0.6, 0.55, 19.38], [-6.11, 0.87, 21.1], [-4.97, 4.55, 21.55], [-3.0, 5.11, 21.65], [-2.78, 1.69, 21.78], [-6.2, 6.03, 22.35], [-0.36, 2.62, 24.25], [-3.78, 5.1, 24.83], [-3.56, 1.7, 24.95], [-1.59, 1.14, 25.05], [-0.45, 4.28, 25.5], [-5.98, 3.94, 27.26], [-5.8, 0.52, 27.64], [-2.6, 2.92, 27.99], [-2.66, 6.31, 28.14], [-3.65, 5.71, 29.86], [-4.68, 1.88, 30.92], [-19.11, 2.63, 31.36], [-0.43, 5.71, 30.71], [-3.33, 0.39, 31.3], [-13.54, 2.66, 6.77], [-16.84, 5.05, 7.33], [-16.73, 1.65, 7.35], [-14.76, 1.19, 7.57], [-13.54, 4.34, 8.04], [-19.02, 4.0, 9.75], [-18.9, 0.57, 9.91], [-15.62, 2.84, 10.43], [-15.78, 6.25, 10.63], [-16.85, 5.95, 12.35], [-17.99, 2.27, 12.81], [-13.4, 1.7, 12.9], [-13.62, 5.13, 13.03], [-16.76, 0.79, 13.6], [-16.04, 4.2, 15.51], [-19.18, 1.72, 16.08], [-19.4, 5.11, 16.21], [-14.81, 5.68, 16.3], [-15.95, 2.54, 16.75], [-17.0, 2.86, 18.48], [-17.18, 6.27, 18.67], [-13.9, 3.96, 19.18], [-13.72, 0.55, 19.38], [-19.23, 0.87, 21.1], [-18.09, 4.55, 21.55], [-16.12, 5.11, 21.65], [-15.9, 1.69, 21.78], [-19.32, 6.03, 22.35], [-13.48, 2.62, 24.25], [-16.9, 5.1, 24.83], [-16.68, 1.7, 24.95], [-14.71, 1.14, 25.05], [-13.57, 4.28, 25.5], [-19.11, 3.96, 27.27], [-18.89, 0.58, 27.4], [-15.65, 2.92, 27.9], [-15.85, 6.32, 28.28], [-16.83, 6.17, 30.06], [-17.07, 2.69, 31.07], [-13.45, 1.79, 30.17], [-13.53, 5.17, 30.48], [-16.13, 0.86, 31.38], [-3.28, 0.99, 50.26], [-2.26, 5.78, 50.83], [-3.04, 4.72, 48.87], [-2.19, 2.47, 48.8], [-3.05, 1.3, 46.87], [-2.21, 5.86, 46.9], [-3.04, 4.72, 44.99], [-2.19, 2.47, 44.99], [-3.04, 1.31, 43.08], [-2.19, 5.88, 43.08], [-3.04, 4.72, 41.17], [-2.19, 2.47, 41.17], [-3.04, 1.31, 39.27], [-2.19, 5.88, 39.27], [-3.06, 4.72, 37.38], [-2.19, 2.46, 37.36], [-3.03, 1.34, 35.39], [-2.19, 5.89, 35.48], [-3.28, 4.43, 33.99], [-2.23, 2.42, 33.45], [-6.56, 3.26, 50.26], [-5.54, 1.24, 50.83], [-6.32, 0.17, 48.87], [-5.47, 4.74, 48.8], [-6.33, 3.58, 46.87], [-5.49, 1.31, 46.9], [-6.32, 0.18, 44.99], [-5.47, 4.74, 44.99], [-6.32, 3.59, 43.08], [-5.47, 1.33, 43.08], [-6.32, 0.18, 41.17], [-5.47, 4.74, 41.17], [-6.32, 3.59, 39.27], [-5.47, 1.33, 39.27], [-6.31, 0.19, 37.34], [-5.49, 4.75, 37.36], [-6.29, 3.63, 35.39], [-5.46, 1.39, 35.44], [-6.44, 0.16, 33.67], [-5.51, 4.76, 33.47], [-13.12, 0.99, 50.26], [-12.1, 5.78, 50.83], [-12.88, 4.72, 48.87], [-12.03, 2.47, 48.8], [-12.89, 1.3, 46.87], [-12.05, 5.86, 46.9], [-12.88, 4.72, 44.99], [-12.03, 2.47, 44.99], [-12.88, 1.31, 43.08], [-12.03, 5.88, 43.08], [-12.88, 4.72, 41.17], [-12.03, 2.47, 41.17], [-12.88, 1.31, 39.27], [-12.03, 5.88, 39.27], [-12.9, 4.71, 37.4], [-12.05, 2.46, 37.36], [-12.92, 1.32, 35.41], [-12.0, 5.92, 35.53], [-13.08, 4.42, 34.14], [-12.09, 2.42, 33.49], [-9.84, 5.53, 50.26], [-8.82, 3.51, 50.83], [-9.6, 2.44, 48.87], [-8.75, 0.19, 48.8], [-9.61, 5.85, 46.87], [-8.77, 3.58, 46.9], [-9.6, 2.45, 44.99], [-8.75, 0.2, 44.99], [-9.6, 5.86, 43.08], [-8.75, 3.61, 43.08], [-9.6, 2.45, 41.17], [-8.75, 0.2, 41.17], [-9.6, 5.86, 39.27], [-8.75, 3.61, 39.27], [-9.6, 2.44, 37.38], [-8.75, 0.19, 37.37], [-9.58, 5.83, 35.45], [-8.73, 3.59, 35.47], [-9.85, 2.09, 34.06], [-8.82, 0.07, 33.52], [-16.4, 3.26, 50.26], [-15.38, 1.24, 50.83], [-16.16, 0.17, 48.87], [-15.31, 4.74, 48.8], [-16.17, 3.58, 46.87], [-15.33, 1.31, 46.9], [-16.16, 0.18, 44.99], [-15.31, 4.74, 44.99], [-16.16, 3.59, 43.08], [-15.31, 1.33, 43.08], [-16.16, 0.18, 41.17], [-15.31, 4.74, 41.17], [-16.16, 3.59, 39.27], [-15.31, 1.33, 39.27], [-16.17, 0.17, 37.35], [-15.33, 4.72, 37.34], [-16.17, 3.59, 35.38], [-15.35, 1.33, 35.4], [-16.39, 6.77, 33.75], [-15.29, 4.69, 33.46], [-0.0, 5.53, 50.26], [-18.66, 3.51, 50.83], [-19.44, 2.44, 48.87], [-18.59, 0.19, 48.8], [-19.45, 5.85, 46.87], [-18.61, 3.58, 46.9], [-19.44, 2.45, 44.99], [-18.59, 0.2, 44.99], [-19.44, 5.86, 43.08], [-18.59, 3.61, 43.08], [-19.44, 2.45, 41.17], [-18.59, 0.2, 41.17], [-19.44, 5.86, 39.27], [-18.59, 3.61, 39.27], [-19.43, 2.42, 37.35], [-18.6, 0.16, 37.38], [-19.44, 5.78, 35.48], [-18.59, 3.54, 35.41], [-19.54, 2.2, 33.65], [-18.72, 6.8, 33.56]], "relaxed_positions_A": [[-6.98, 2.66, 6.77], [-10.28, 5.05, 7.33], [-10.17, 1.65, 7.35], [-8.2, 1.19, 7.57], [-6.98, 4.34, 8.04], [-12.46, 4.0, 9.75], [-12.34, 0.57, 9.91], [-9.06, 2.84, 10.43], [-9.22, 6.25, 10.63], [-10.29, 5.95, 12.35], [-11.43, 2.27, 12.81], [-6.84, 1.7, 12.9], [-7.06, 5.13, 13.03], [-10.2, 0.79, 13.6], [-9.48, 4.2, 15.51], [-12.62, 1.72, 16.08], [-12.84, 5.11, 16.21], [-8.25, 5.68, 16.3], [-9.39, 2.54, 16.75], [-10.44, 2.86, 18.48], [-10.62, 6.27, 18.67], [-7.34, 3.96, 19.18], [-7.16, 0.55, 19.38], [-12.67, 0.87, 21.1], [-11.53, 4.55, 21.55], [-9.56, 5.11, 21.65], [-9.34, 1.69, 21.78], [-12.76, 6.03, 22.35], [-6.92, 2.62, 24.25], [-10.34, 5.1, 24.83], [-10.12, 1.7, 24.95], [-8.15, 1.14, 25.05], [-7.01, 4.28, 25.5], [-12.49, 3.95, 27.2], [-12.33, 0.5, 27.32], [-9.13, 2.9, 27.8], [-9.1, 6.3, 28.08], [-10.23, 6.24, 29.81], [-11.59, 2.49, 29.81], [-6.53, 1.17, 31.53], [-7.38, 4.71, 30.75], [-10.25, 1.25, 30.8], [-0.42, 2.66, 6.77], [-3.72, 5.05, 7.33], [-3.61, 1.65, 7.35], [-1.64, 1.19, 7.57], [-0.42, 4.34, 8.04], [-5.9, 4.0, 9.75], [-5.78, 0.57, 9.91], [-2.5, 2.84, 10.43], [-2.66, 6.25, 10.63], [-3.73, 5.95, 12.35], [-4.87, 2.27, 12.81], [-0.28, 1.7, 12.9], [-0.5, 5.13, 13.03], [-3.64, 0.79, 13.6], [-2.92, 4.2, 15.51], [-6.06, 1.72, 16.08], [-6.28, 5.11, 16.21], [-1.69, 5.68, 16.3], [-2.83, 2.54, 16.75], [-3.88, 2.86, 18.48], [-4.06, 6.27, 18.67], [-0.78, 3.96, 19.18], [-0.6, 0.55, 19.38], [-6.11, 0.87, 21.1], [-4.97, 4.55, 21.55], [-3.0, 5.11, 21.65], [-2.78, 1.69, 21.78], [-6.2, 6.03, 22.35], [-0.36, 2.62, 24.25], [-3.78, 5.1, 24.83], [-3.56, 1.7, 24.95], [-1.59, 1.14, 25.05], [-0.45, 4.28, 25.5], [-5.99, 3.92, 27.26], [-5.81, 0.49, 27.73], [-2.62, 2.93, 28.04], [-2.65, 6.33, 28.1], [-3.62, 5.73, 29.83], [-4.69, 1.89, 30.88], [-19.14, 2.59, 31.33], [-0.43, 5.69, 30.78], [-3.29, 0.45, 31.27], [-13.54, 2.66, 6.77], [-16.84, 5.05, 7.33], [-16.73, 1.65, 7.35], [-14.76, 1.19, 7.57], [-13.54, 4.34, 8.04], [-19.02, 4.0, 9.75], [-18.9, 0.57, 9.91], [-15.62, 2.84, 10.43], [-15.78, 6.25, 10.63], [-16.85, 5.95, 12.35], [-17.99, 2.27, 12.81], [-13.4, 1.7, 12.9], [-13.62, 5.13, 13.03], [-16.76, 0.79, 13.6], [-16.04, 4.2, 15.51], [-19.18, 1.72, 16.08], [-19.4, 5.11, 16.21], [-14.81, 5.68, 16.3], [-15.95, 2.54, 16.75], [-17.0, 2.86, 18.48], [-17.18, 6.27, 18.67], [-13.9, 3.96, 19.18], [-13.72, 0.55, 19.38], [-19.23, 0.87, 21.1], [-18.09, 4.55, 21.55], [-16.12, 5.11, 21.65], [-15.9, 1.69, 21.78], [-19.32, 6.03, 22.35], [-13.48, 2.62, 24.25], [-16.9, 5.1, 24.83], [-16.68, 1.7, 24.95], [-14.71, 1.14, 25.05], [-13.57, 4.28, 25.5], [-19.13, 3.95, 27.27], [-18.88, 0.57, 27.45], [-15.63, 2.94, 27.91], [-15.86, 6.32, 28.26], [-16.82, 6.14, 30.06], [-17.11, 2.65, 30.99], [-13.47, 1.8, 30.15], [-13.51, 5.19, 30.52], [-16.13, 0.84, 31.35], [-3.28, 0.98, 50.25], [-2.27, 5.78, 50.82], [-3.04, 4.71, 48.86], [-2.19, 2.46, 48.8], [-3.05, 1.3, 46.87], [-2.21, 5.85, 46.9], [-3.04, 4.72, 44.98], [-2.19, 2.46, 44.98], [-3.04, 1.31, 43.07], [-2.19, 5.87, 43.07], [-3.04, 4.72, 41.17], [-2.19, 2.46, 41.17], [-3.04, 1.31, 39.26], [-2.19, 5.87, 39.26], [-3.06, 4.72, 37.37], [-2.19, 2.46, 37.34], [-3.03, 1.34, 35.39], [-2.19, 5.89, 35.45], [-3.27, 4.44, 33.98], [-2.22, 2.43, 33.44], [-6.56, 3.25, 50.25], [-5.55, 1.23, 50.82], [-6.32, 0.16, 48.86], [-5.47, 4.73, 48.8], [-6.33, 3.57, 46.87], [-5.49, 1.3, 46.9], [-6.32, 0.17, 44.98], [-5.47, 4.74, 44.98], [-6.32, 3.58, 43.07], [-5.47, 1.33, 43.07], [-6.32, 0.17, 41.17], [-5.47, 4.74, 41.17], [-6.32, 3.58, 39.26], [-5.47, 1.33, 39.26], [-6.31, 0.19, 37.34], [-5.49, 4.75, 37.35], [-6.29, 3.63, 35.38], [-5.45, 1.39, 35.44], [-6.43, 0.16, 33.69], [-5.51, 4.77, 33.46], [-13.12, 0.98, 50.25], [-12.11, 5.78, 50.82], [-12.88, 4.71, 48.86], [-12.03, 2.46, 48.8], [-12.89, 1.3, 46.87], [-12.05, 5.85, 46.9], [-12.88, 4.72, 44.98], [-12.03, 2.46, 44.98], [-12.88, 1.31, 43.07], [-12.03, 5.87, 43.07], [-12.88, 4.72, 41.17], [-12.03, 2.46, 41.17], [-12.88, 1.31, 39.26], [-12.03, 5.87, 39.26], [-12.9, 4.71, 37.4], [-12.05, 2.45, 37.35], [-12.91, 1.32, 35.41], [-12.0, 5.92, 35.51], [-13.08, 4.4, 34.15], [-12.09, 2.41, 33.48], [-9.84, 5.53, 50.25], [-8.83, 3.5, 50.82], [-9.6, 2.44, 48.86], [-8.75, 0.19, 48.8], [-9.61, 5.84, 46.87], [-8.77, 3.58, 46.9], [-9.6, 2.44, 44.98], [-8.75, 0.19, 44.98], [-9.6, 5.85, 43.07], [-8.75, 3.6, 43.07], [-9.6, 2.44, 41.17], [-8.75, 0.19, 41.17], [-9.6, 5.85, 39.26], [-8.75, 3.6, 39.26], [-9.6, 2.43, 37.38], [-8.75, 0.18, 37.36], [-9.57, 5.83, 35.44], [-8.72, 3.6, 35.45], [-9.84, 2.1, 34.05], [-8.81, 0.08, 33.5], [-16.4, 3.25, 50.25], [-15.39, 1.23, 50.82], [-16.16, 0.16, 48.86], [-15.31, 4.73, 48.8], [-16.17, 3.57, 46.87], [-15.33, 1.3, 46.9], [-16.16, 0.17, 44.98], [-15.31, 4.74, 44.98], [-16.16, 3.58, 43.07], [-15.31, 1.33, 43.07], [-16.16, 0.17, 41.17], [-15.31, 4.74, 41.17], [-16.16, 3.58, 39.26], [-15.31, 1.33, 39.26], [-16.17, 0.17, 37.35], [-15.33, 4.72, 37.33], [-16.17, 3.58, 35.37], [-15.33, 1.32, 35.39], [-16.37, 6.74, 33.78], [-15.29, 4.67, 33.44], [-0.0, 5.53, 50.25], [-18.67, 3.5, 50.82], [-19.44, 2.44, 48.86], [-18.59, 0.19, 48.8], [-19.45, 5.84, 46.87], [-18.61, 3.58, 46.9], [-19.44, 2.44, 44.98], [-18.59, 0.19, 44.98], [-19.44, 5.85, 43.07], [-18.59, 3.6, 43.07], [-19.44, 2.44, 41.17], [-18.59, 0.19, 41.17], [-19.44, 5.85, 39.26], [-18.59, 3.6, 39.26], [-19.43, 2.42, 37.34], [-18.6, 0.16, 37.37], [-19.44, 5.78, 35.47], [-18.59, 3.54, 35.4], [-19.53, 2.2, 33.66], [-18.69, 6.81, 33.55]], "largest_force_eV_per_A": 0.074}, "notes_on_the_results": {"warnings": ["The joined cell has rearranged, moving an atom of S in Rb₂S₅ by 1.5 Å, and another search could end elsewhere."]}, "run_times": ["structure search with the learned potential PET-MAD and D3 (246 atoms): 563 s on 16 vCPUs (AMD EPYC).", "r²SCAN+rVV10 potentials and edges of a bulk crystal in our DFT code, 2 runs (2 to 28 atoms): 12 to 16 s each on 16 vCPUs (AMD EPYC).", "HSE06 band edges of a bulk crystal in our DFT code (28 atoms): 35 s on 60 vCPUs (Intel Xeon).", "HSE06 band edges of a bulk crystal in our DFT code (2 atoms): 4 s on 16 vCPUs (AMD EPYC).", "r²SCAN+rVV10 relaxation of a slab in our DFT code, 3 runs (120 to 246 atoms): 67 to 1,005 s each on 16 vCPUs (AMD EPYC, Intel Xeon).", "r²SCAN+rVV10 single point of a slab in our DFT code, 3 runs (120 to 246 atoms): 63 to 996 s each on 16 vCPUs (AMD EPYC, Intel Xeon)."]}